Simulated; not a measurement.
{"formula": "CuPt4Se8", "space_group": "F-43m", "property": "electric field gradients and quadrupole couplings", "method": {"name": "r²SCAN", "program": "dft", "known_error": "In our tests on 74 crystals, 83 quadrupole couplings of various elements lay typically 10% from the measured ones, and within 25% four times in five, though small ones can be far off."}, "notes": ["The gradients are for atoms at rest. Vzz is the tensor's principal value of largest size. A site's number counts its element's sites in the structure's order.", "Spin–orbit coupling is left out, which can move the gradients at and beside Pt. In our tests it moved some heavy elements' by next to nothing, and Bi's in Bi₂Se₃ by over half."], "structure": {"cell": {"a": 10.453}, "sites": [["Cu", "4a", 0, 0, 0], ["Pt", "16e", 0.3772, 0.3772, 0.3772], ["Se", "16e", 0.1341, 0.1341, 0.1341], ["Se", "16e", 0.6161, 0.6161, 0.6161]], "relaxed_in": "r²SCAN", "starting_structure": "a guess, made by putting other elements into a known structure and scaling its cell"}, "values": {"sites": {"Cu": {"Vzz_1e21_V_per_m2": 0.0}, "Pt": {"Vzz_1e21_V_per_m2": null}, "Se1": {"Vzz_1e21_V_per_m2": -4.11, "asymmetry": 0.0, "Vzz_axis": "along ⟨111⟩ (towards a neighbouring Cu)"}, "Se2": {"Vzz_1e21_V_per_m2": -5.77, "asymmetry": 0.0, "Vzz_axis": "along ⟨111⟩"}}}, "ground_state": {"method": "r²SCAN", "program": "dft", "energy_above_hull_meV_per_atom": 22, "magnetic_order": "none"}, "notes_on_the_results": {"notes": ["In 10²¹ V/m², Vzz comes out as −8.26 (asymmetry 0.00) at Pt. That isn't given as a value, since it's what is left of large parts that cancel, on which our codes have disagreed.", "By Löwdin's projections, Se1's p orbital along the axis of Vzz holds 1.55 electrons, and the two across it 1.46 each on average; Se2's p orbital along the axis of Vzz holds 1.48 electrons, and the two across it 1.41 each on average. These counts move charge from anions to cations, so they compare only between sites with like neighbours, and to about 0.03 electron. In our tests an imbalance of under 0.2 electron followed the gradient poorly.", "The remaining notes are on the crystal's structure and ground state.", "The ground state's Fermi level lies about 0.6 eV above a gap of about 0.3 eV, with 1 electron between them for every 13 atoms."]}, "run_times": {"this_property": ["r²SCAN single point with electric field gradients, 2 runs (13 atoms): 26 s (7×7×7 k-mesh) and 48 s (9×9×9 k-mesh) on 4 vCPUs (Intel Xeon).", "r²SCAN single point (13 atoms, 7×7×7 k-mesh): 41 s on 4 vCPUs (Intel Xeon).", "Together these used 7.7 vCPU-minutes."]}}